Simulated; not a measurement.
{"property": "segregation of a dopant, solute or vacancy to a planar fault", "host": "SiC", "host_structure": "zinc-blende", "fault": "coherent twin boundary on (1 1 1)", "guest": "S on a site of C, neutral", "series": ["Guests on sites of C at the coherent twin boundary on (1 1 1) in zinc-blende SiC"], "definition": "A segregation energy is that of the cell with the guest at a site, less that with it at the reference, 8.5 Å from the fault's middle. A negative one means that the fault binds the guest. The twin is a rotated one, which keeps the crystal's polarity. The record is for this charge alone, which needn't be the stable one.", "method": "r²SCAN, with plane waves and PAW, in a fixed periodic cell of 336 sites, in which the faults lie 18 Å apart and the guest 10.7 Å from its images. The learned potential PET-MAD, which knows no charge, relaxed 24 starts, with the guest or its neighbours pushed off each site. r²SCAN relaxed every atom, from each ideal site, and from six pushes of the guest or a neighbour, shaken and without symmetry. The plane waves faded out smoothly about a cutoff of 390 eV, with Gaussian smearing of 0.01 eV, and energies are taken to zero width. The k-mesh was 2×2×1, shifted off Γ. The DFT code's search for lower electronic states ran on each final structure, and included magnetic ones. HSE06 and PBEsol repeated the main sites as single points on r²SCAN's structures, at 390 and 390 eV. The structures were scaled by 1.000 for PBEsol, which brings the pure host to that functional's own volume. There is no spin–orbit coupling, and no vibration or temperature. Neighbours are listed out to 2.30 Å, or to 1.22 times the nearest one's distance if that is more.", "known_errors": "No segregation energy has been checked against a measurement. Wider or longer cells moved ten guests' energies by 0.003 eV (3%) on average, and at most by 0.019. A search with about three times the starts, and harder shakes, changed one of 32 cases drawn at random by over 0.01 eV: an interstitial H, by 0.08. None of those guests had a lone pair.", "doubts": ["Some of these results are doubtful; see the notes after them."], "segregation_energy_on_the_site_nearest_the_fault's_middle_eV": {"r2SCAN": 0.44, "HSE06": 0.458, "PBEsol": 0.418}, "agreement": "The methods agree on the sign. They span 0.04, or 9% of their mean size.", "lowest_site_near_the_fault": {"height_ang": -4.09, "segregation_energy_eV": {"r2SCAN": 0.164, "HSE06": 0.174, "PBEsol": 0.163}}, "sites": [{"height_ang": 0.95, "segregation_energy_eV": {"r2SCAN": 0.44, "HSE06": 0.458, "PBEsol": 0.418}, "r2SCAN": {"without_the_guest": {"stacking": "hexagonal", "neighbours_ang": "3 Si at 1.885, 1 Si at 1.893", "bader_charge_e": -2.89}, "neighbours_ang": "3 Si at 2.195, 1 Si at 2.221", "move_off_the_site_ang": 0.02, "bader_charge_e": -1.65, "gap_on_a_mesh_that_misses_the_band_edges_eV": 0.0}}, {"height_ang": -1.58, "segregation_energy_eV": {"r2SCAN": 0.444, "HSE06": 0.473, "PBEsol": 0.425}, "r2SCAN": {"without_the_guest": {"stacking": "cubic", "neighbours_ang": "4 Si at 1.888", "bader_charge_e": -2.89}, "neighbours_ang": "3 Si at 2.191, 1 Si at 2.207", "move_off_the_site_ang": 0.02, "bader_charge_e": -1.68, "gap_on_a_mesh_that_misses_the_band_edges_eV": 0.0}}, {"height_ang": 3.46, "segregation_energy_eV": {"r2SCAN": 0.171}, "r2SCAN": {"without_the_guest": {"stacking": "cubic", "neighbours_ang": "4 Si at 1.886", "bader_charge_e": -2.89}, "neighbours_ang": "1 Si at 2.192, 3 Si at 2.198", "move_off_the_site_ang": 0.01, "bader_charge_e": -1.67, "gap_on_a_mesh_that_misses_the_band_edges_eV": 0.0}}, {"height_ang": -4.09, "segregation_energy_eV": {"r2SCAN": 0.164, "HSE06": 0.174, "PBEsol": 0.163}, "r2SCAN": {"without_the_guest": {"stacking": "cubic", "neighbours_ang": "4 Si at 1.886", "bader_charge_e": -2.89}, "neighbours_ang": "3 Si at 2.189, 1 Si at 2.197", "move_off_the_site_ang": 0.0, "bader_charge_e": -1.68, "gap_on_a_mesh_that_misses_the_band_edges_eV": 0.0}}, {"height_ang": -6.61, "segregation_energy_eV": {"r2SCAN": 0.028}, "r2SCAN": {"without_the_guest": {"stacking": "cubic", "neighbours_ang": "4 Si at 1.886", "bader_charge_e": -2.89}, "neighbours_ang": "4 Si at 2.190", "move_off_the_site_ang": 0.0, "bader_charge_e": -1.68, "gap_on_a_mesh_that_misses_the_band_edges_eV": 0.0}}, {"height_ang": 8.49, "role": "the reference", "stands_at_eV": 0.0, "r2SCAN": {"without_the_guest": {"stacking": "cubic", "neighbours_ang": "4 Si at 1.886", "bader_charge_e": -2.89}, "neighbours_ang": "4 Si at 2.189", "move_off_the_site_ang": 0.01, "bader_charge_e": -1.68, "gap_on_a_mesh_that_misses_the_band_edges_eV": 0.0}}], "change_in_the_fault's_energy_for_each_percent_of_those_sites_mJ_per_m2": {"about": "It's an estimate for dilute guests spread at random, with no segregation. One part sums the energies on the 4 atomic planes of C nearest the fault, and is uncertain by about 2.2, from the reference alone. The other is from the fault's own stress, as each per cent changes the lattice by +0.149%, taken as alike along all axes.", "r2SCAN": 24.6, "its_parts": {"from_the_sites": 23.8, "from_the_lattice": 0.9}}, "relaxation_volume_at_the_reference_from_the_cell's_pressure_r2SCAN_ang3": 9.2, "clean_fault_r2SCAN": {"energy_mJ_per_m2": -2.4, "expansion_along_the_normal_ang": 0.007, "volume_for_each_site_ang3": 10.34}, "perfect_crystal_r2SCAN": {"space_group": "F-43m (216)", "unstrained_cell_to_which_the_indices_refer": {"a_ang": 4.356, "b_ang": 4.356, "c_ang": 4.356, "alpha": 90.0, "beta": 90.0, "gamma": 90.0}, "bulk_modulus_at_fixed_shape_and_sites_GPa": 227, "unstrained_gap_eV": 1.72}, "structures_r2SCAN": {"about": "The atoms are those nearest the guest, in Å from it, with z along the fault's normal.", "cell_ang": [[9.241, -5.336, 0.0], [0.0, 10.671, 0.0], [0.0, 0.0, 35.227]], "at_a_height_of_0.95_ang": ["S 0.000 0.000 0.000", "Si 1.787 1.032 0.747", "Si -0.005 -2.065 0.744", "Si -1.791 1.028 0.744", "Si -0.008 -0.005 -2.221", "C 1.551 2.695 0.005", "C 3.110 -0.005 0.005", "C 1.554 -2.697 0.004", "C -1.559 2.694 0.004", "C -1.563 -2.698 0.004", "C -3.118 -0.005 0.004", "C 1.557 0.899 -2.554", "C 1.550 0.895 2.561", "C -0.005 -1.797 2.558", "C -1.559 0.895 2.558", "C -0.007 -1.810 -2.553", "C -1.571 0.899 -2.553"], "at_the_reference": ["S 0.000 0.000 0.000", "Si 0.000 0.000 -2.189", "Si 1.787 1.032 0.733", "Si -0.002 -2.065 0.730", "Si -1.789 1.031 0.730", "C 1.554 2.698 -0.007", "C 3.113 -0.003 -0.007", "C 1.557 -2.696 -0.006", "C -1.556 2.696 -0.006", "C 1.549 0.895 2.549", "C -1.561 -2.696 -0.005", "C -3.116 -0.004 -0.005", "C -0.006 -1.799 2.550", "C -1.561 0.894 2.550", "C -1.558 -0.900 -2.550", "C 1.563 -0.899 -2.550", "C 0.003 1.803 -2.550"]}, "notes_on_the_results": {"doubts": ["The two farthest sites differ by 0.028 eV, or 6% of the largest energy near the fault, so the reference is that uncertain.", "At some sites the cell has almost no gap, so a level is partly filled, and the guest needn't have the cell's charge."]}, "run_times": ["r²SCAN relaxation of the perfect crystal, in the DFT code (2 atoms): 8 s on 8 vCPUs (AMD EPYC).", "r²SCAN relaxation of a fault, with single points of it and of the perfect crystal, in the DFT code (28 atoms): 40 s on 16 vCPUs (AMD EPYC).", "a search of a guest's sites and forms on the learned potential PET-MAD (336 atoms): 144 s on 16 vCPUs (Intel Xeon).", "r²SCAN runs of the wide cell without a guest, in the DFT code, 2 runs (336 atoms): 13 to 84 s each on 16 vCPUs (AMD EPYC).", "r²SCAN relaxation and single point of a guest at one site, in the DFT code, 42 runs (336 atoms): 284 to 1,714 s each on 16 vCPUs (AMD EPYC, Intel Xeon).", "HSE06 single points on r²SCAN's structures, in the DFT code (336 atoms): 5,864 s on 32 vCPUs (AMD EPYC 9755).", "PBEsol search for the perfect crystal's volume, in the DFT code (2 atoms): 3 s on 8 vCPUs (AMD EPYC).", "PBEsol single points on r²SCAN's structures, in the DFT code, 4 runs (336 atoms): 220 to 299 s each on 16 vCPUs (AMD EPYC, Intel Xeon 6975P-C)."]}